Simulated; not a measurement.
{"formula": "Ba3Al10GeO20", "space_group": "C2/m", "property": "surface energy and band edges", "of": {"face": "(1 1 0)", "terminations": ["BaAlO, with O at 0.24 Å beneath it as cut", "O, with Al at 0.17 Å and O at 0.48 Å beneath it as cut"]}, "method": {"name": "r²SCAN on a slab", "program": "dft"}, "notes": ["The cut breaks 8.6 Ba–O (2.76 to 3.16 Å) and 6.5 Al–O (1.75 to 1.91 Å) bonds per nm², for the two new faces together.", "The slab's two sides differ, so its energy and stress are their means, and any pair of numbers is in the order of the terminations.", "The slab is bare and stoichiometric. A learned potential (PET-OMat) chose its cut.", "The remaining notes are on the crystal's structure and ground state.", "The gap in r²SCAN is typically 20 to 30% too narrow, by our tests."], "caution": "Some of these results are doubtful; see the notes after them.", "structure": {"cell": {"a": 15.6, "b": 11.344, "c": 4.956, "beta": 107.66}, "sites": [["Ba", "2a", 0, 0, 0], ["Ba", "4i", 0.2785, 0, 0.2527], ["Al", "4h", 0, 0.366, 0.5], ["Al", "8j", 0.1359, 0.2888, 0.1656], ["Al", "8j", 0.1466, 0.14, 0.6609], ["Ge", "2b", 0, 0.5, 0], ["O", "4i", 0.1056, 0, 0.5364], ["O", "4i", 0.4376, 0, 0.6157], ["O", "8j", 0.0693, 0.3809, 0.8922], ["O", "8j", 0.0855, 0.2569, 0.4387], ["O", "8j", 0.138, 0.1526, 0.0039], ["O", "8j", 0.2392, 0.3572, 0.3091]], "relaxed_in": "r²SCAN", "starting_structure": "a guess, made by putting other elements into another crystal's structure, and relaxing or resizing it with learned potentials", "slab": {"atoms": 102, "thickness_A": 27.1, "surface_cell": {"a": 4.96, "b": 9.64, "gamma": 75.8}}}, "values": {"mean_surface_energy_J_per_m2": null, "ionisation_energy_eV": null, "electron_affinity_eV": null}, "ground_state": {"method": "r²SCAN", "program": "dft", "energy_above_hull_meV_per_atom": 0, "magnetic_order": "none"}, "notes_on_the_results": {"notes": ["As cut, the slab has an electric field inside, from a polar cut or from charge that passes between its sides, and it wasn't relaxed. Another termination of this face needn't have one. Such a field tilts a slab's levels, and makes its energy depend on its thickness. So its figures are unreliable, and none is given as a value."], "on_the_method": {"known_error": "None applies, since it gives no value."}}, "run_times": {"this_property": ["The learned potential PET-OMat, first guess at the structure, which DFT may not use (34 atoms): 14 s on 4 vCPUs (AMD EPYC).", "The learned potential PET-OMat, screening and relaxations of candidate slabs, 5 runs: from 96 s (at most 128 atoms, 1 face) to 13 min (at most 128 atoms, 13 faces) on 16 vCPUs (AMD EPYC), summing to 26 min.", "r²SCAN single point, 24 runs: from 8 s (34 atoms, 45 k-points) to 6.1 min (170 atoms, 36 k-points, cell with vacuum) on 16 vCPUs (AMD EPYC), summing to 37 min.", "r²SCAN relaxation in a fixed cell, 4 runs (8 k-points, cell with vacuum): from 34 s (68 atoms, 6 steps) to 61 s (68 atoms, 8 steps) on 16 vCPUs (AMD EPYC), summing to 3.5 min.", "r²SCAN single point with band energies, 2 runs (102 atoms, 10 k-points, cell with vacuum): 75 s (bands at 18 k-points) and 97 s (bands at 22 k-points) on 16 vCPUs (AMD EPYC).", "r²SCAN single point with band energies (34 atoms, 18 k-points, bands at 1 k-point): 13 s on 4 vCPUs (AMD EPYC).", "HSE06 single point with band energies (34 atoms, 18 k-points, bands at 1 k-point): 19 s on 16 vCPUs (AMD EPYC).", "HSE06 single point, 2 runs (68 atoms, cell with vacuum): 43 s (3 k-points) and 84 s (6 k-points) on 16 vCPUs (AMD EPYC).", "Together these used 19 vCPU-hours.", "These runs were for 7 cuts of its faces together."]}}